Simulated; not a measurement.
{"material": "P4₃2₁2 ZnP₂(001) on P3₂21 SiO₂(01-11)", "family": "junctions of semiconductors and insulators", "design": {"substrate": "SiO2", "film": "ZnP2", "fit": 1}, "method": "One abrupt interface between two stoichiometric slabs in vacuum, at 0 K, with the film strained to the substrate. Indices are on the axes of each space group's standard setting. Each crystal was relaxed beforehand in r²SCAN+rVV10 in VASP. The learned potential PET-MAD ranked its faces and endings, and with D3 chose the arrangement, and but for magnetic metals and some other magnets set the film's thinning and inner displacements and each slab's far face, which DFT holds as they are. r²SCAN+rVV10 in our DFT code (PAW, 480 eV, dipole correction) relaxed up to 6 Å on each side of the interface, and the same atoms of each slab alone, for up to three pairs of endings. The values are those of the pair with the highest work of separation less the cost of its two cuts, which is the potential's less what the bare slabs gain in DFT. That pair's bare substrate is then looked up in a table, made once beforehand, of the slabs that this library's calculations relaxed for the same cut of that face. The lowest in the same cell and on the same k-mesh is taken, unless one on another mesh, or in a smaller cell that tiles this one, is clearly lower. Any with more paired anions is passed over. The table's slab is run as it stands, in this cell and on this k-mesh, and here it's 0.33 J/m² lower than the search's own. So the work of separation, the substrate's bare levels and the dipole are that slab's. The bare film is the search's own, and may not be its lowest. The film is then joined to that slab again, as it is wherever under 0.5 J/m² of work is left. On that build the new cell ends 0.23 J/m² above the first, so the first is reported, with none of its values from that build. The field that carries the joined cell's band edges to the interface is still fitted with the search's own slab. Band edges are those of the unstrained bulk crystals in HSE06, plus any spin–orbit shift, lined up by the atoms' potentials in each slab's middle, and followed to the interface along any field there. The spin–orbit shifts of ZnP₂ are from r²SCAN in VASP. For ZnP₂, VASP's first run ended with a residual of over 0.02 in its density, so the shifts are a second's, which left the kinetic energy's density unmixed.", "check_against_measurements": {"summary": "The valence offsets were compared with published measurements on 103 pairs, whatever face was measured, and the conduction offsets on 40, many of them derived from measured gaps. They were 0.91 and 0.93 eV off (root mean square). Half of the valence offsets were within 0.38 eV, but 19 missed by over 1 eV, and the worst by 3.9 eV. Sorted afterwards, those with a face that is said to be made neutral by a partly filled plane, or with a warning of a field, did no better than predicting no change, and those with a gap of over 6 eV were about 1.2 eV off. The work and the dipole are unchecked. About a fifth of the library was added after this comparison: most of its magnets, ordered alloys and semimetals, every crystal of over 24 atoms, and those with Pr, Nd or a noble gas.", "properties": {"valence offset": {"bar": "missed, with a mean error in a change of 0.92 eV, against a bar of 0.35 and 1.76 for predicting no change", "least_change_taken_as_resolved": "0.95 eV"}, "conduction offset": {"bar": "missed, with a mean error in a change of 0.70 eV, against a bar of 0.35 and 1.42 for predicting no change", "least_change_taken_as_resolved": "0.95 eV"}}}, "warnings": ["Nothing tests how far the two crystals would react in time, or whether this interface could be grown. Other faces, endings or oxygen contents can give very different values."], "caution": "Some of these results are doubtful; see the notes after them.", "substrate": {"formula": "SiO2", "space_group": "P3_221", "lattice_lengths_A": [4.874, 4.874, 5.383], "face": "(01-11)", "cells_in_the_ending": 1, "outer_planes_before_relaxing": "O, SiO at 0.9 Å, SiO₂ at 1.3 Å, SiO at 1.7 Å", "on_the_relaxed_bare_face": "each element's outermost atom lies at a depth of 0.0 Å for O and 0.9 Å for Si", "hse06_gap_eV": 7.86, "r2scan_rvv10_gap_without_spin_orbit_coupling_eV": 6.59, "spin_orbit_coupling_included": false, "bare_ionisation_energy_eV": 9.22, "bare_electron_affinity_eV": 1.36}, "film": {"formula": "ZnP2", "space_group": "P4_32_12", "lattice_lengths_A": [5.037, 5.037, 18.366], "face": "(001)", "cells_in_the_ending": 1, "outer_planes_before_relaxing": "ZnP, P₂ at 1.4 Å, ZnP at 2.7 Å", "on_the_relaxed_bare_face": "each element's outermost atom lies at a depth of 0.0 Å for P and 0.4 Å for Zn", "note": "The lattice lengths are the unstrained crystal's, and the bare levels the strained film's.", "hse06_gap_eV": 2.12, "r2scan_rvv10_gap_without_spin_orbit_coupling_eV": 1.59, "spin_orbit_coupling_included": true, "bare_ionisation_energy_eV": 5.35, "bare_electron_affinity_eV": 3.22}, "fit": "4 cells of ZnP₂(001) on 3 of SiO₂(01-11), with [010] along [10-1-1], in 100.0 Å² and 258 atoms; the film is strained by +2.6% and −4.0% in the plane and +0.6% along its normal", "values": {"valence_offset_eV": 3.29, "conduction_offset_eV": -2.45, "work_of_separation_J_per_m2": 0.44, "shortest_distance_across_A": 1.66, "interface_dipole_eV": -0.58, "alignment": "straddling (type I), with the lower conduction edge in ZnP₂ and the higher valence edge in ZnP₂"}, "standard_errors": {"valence_offset_eV": 0.08, "conduction_offset_eV": 0.08, "interface_dipole_eV": 0.08}, "definitions": {"valence_offset_eV": "The film's valence edge less the substrate's.", "conduction_offset_eV": "The film's conduction edge less the substrate's.", "work_of_separation_J_per_m2": "The energy to part the interface into two relaxed slabs, with the film still strained.", "shortest_distance_across_A": "The shortest distance between an atom of the substrate and one of the film.", "interface_dipole_eV": "How far joining raises the film's levels against the substrate's, from where a common vacuum level puts them.", "standard_errors": "Rough allowances for tied endings, a field in a slab, charge in r²SCAN's bands or a semimetal's gap on the k-mesh. They aren't statistical, and leave out the method's own error."}, "search": ["the learned potential PET-MAD, with D3's dispersion, relaxed 32 placings, and has a work of separation of 0.83 J/m² for this one, against its own bare slabs", "SiO₂ ends, before relaxing and in one cell of its face, in O, SiO at 0.9 Å, SiO₂ at 1.3 Å, SiO at 1.7 Å", "ZnP₂ ends, before relaxing and in one cell of its face, in ZnP, P₂ at 1.4 Å, ZnP at 2.7 Å", "ZnP₂ is chiral, and the search may have laid it in either hand"], "other_endings": [], "bonding": "shortest distance across 1.66 Å (P–O, the film's atom first); contacts within 1.17 times their covalent radii and 0.7 Å of both atoms' shortest: P–O 1.0 per nm² at 1.66 Å, Zn–O 2.0 per nm² at 1.84–1.86 Å, Zn–Si 1.0 per nm² at 2.30 Å, P–Si 2.0 per nm² at 2.35–2.40 Å", "structure": {"cell_A": [[7.311, 6.84, 0.0], [-7.311, 6.84, 0.0], [0.0, 0.0, 50.4]], "symbols": "O Si O O Si O O Si O O Si O O Si O O Si O O Si O O Si O O Si O O Si O O Si O O Si O O Si O O Si O O Si O O Si O O Si O O Si O O Si O O Si O O Si O O Si O O Si O O Si O O Si O O Si O O Si O O Si O O Si O O Si O O Si O O Si O O Si O O Si O O Si O O Si O O Si O O Si O O Si O O Si O O Si O O Si O O Si O O Si O O Si O O Si O O Si O O Si O O Si O O Si O O Si O O Si O O Si O O Si O Zn P P P P Zn Zn P P P P Zn Zn P P P P Zn Zn P P P P Zn Zn P P P P Zn Zn P P P P Zn Zn P P P P Zn Zn P P P P Zn Zn P P P P Zn Zn P P P P Zn Zn P P P P Zn Zn P P P P Zn Zn P P P P Zn Zn P P P P Zn Zn P P P P Zn Zn P P P P Zn", "substrate_atoms": 162, "positions_from_the_learned_potential_A": [[1.11, 12.32, 6.69], [1.37, 7.4, 8.66], [-0.63, 10.31, 7.49], [2.32, 8.46, 7.96], [0.29, 11.66, 7.8], [-0.13, 7.83, 8.5], [-3.23, 5.86, 8.59], [-1.13, 9.11, 8.38], [1.14, 11.15, 9.16], [-1.34, 9.55, 9.94], [1.16, 11.54, 10.69], [1.71, 7.68, 10.61], [-5.16, 5.97, 10.98], [2.61, 9.08, 11.13], [-0.26, 11.98, 11.33], [1.58, 10.23, 11.56], [-3.71, 6.33, 11.55], [-1.33, 8.76, 12.38], [-3.77, 6.65, 13.12], [-1.31, 9.02, 13.98], [1.67, 11.96, 14.13], [-0.35, 10.28, 14.3], [-4.7, 6.4, 14.41], [2.09, 9.36, 14.53], [-0.76, 7.69, 14.7], [1.13, 10.62, 14.85], [-3.77, 6.16, 15.71], [1.11, 10.88, 16.45], [-3.74, 6.42, 17.3], [-0.76, 9.35, 17.45], [2.09, 7.68, 17.62], [0.17, 10.64, 17.74], [-5.22, 6.76, 17.85], [-3.2, 5.08, 18.02], [-1.31, 8.02, 18.17], [1.11, 10.39, 19.03], [-1.33, 8.28, 19.77], [1.2, 10.71, 20.6], [-3.01, 6.77, 21.02], [-5.13, 5.14, 20.82], [2.61, 8.07, 21.05], [-0.26, 11.03, 21.22], [1.76, 9.41, 21.37], [-3.7, 5.4, 21.52], [-1.33, 8.21, 22.57], [-3.91, 5.5, 23.1], [-1.3, 8.1, 24.19], [1.44, 10.99, 24.3], [-0.31, 9.2, 25.0], [-4.76, 5.37, 24.45], [2.11, 8.37, 24.36], [-5.62, 6.75, 24.65], [1.29, 9.58, 25.02], [-3.86, 5.04, 25.67], [3.54, 5.48, 6.69], [-3.5, 7.4, 8.66], [1.81, 3.47, 7.49], [-2.55, 8.46, 7.96], [2.73, 4.82, 7.8], [-5.01, 7.83, 8.5], [-0.79, 12.7, 8.59], [1.31, 2.27, 8.38], [3.58, 4.31, 9.16], [1.1, 2.71, 9.94], [3.59, 4.7, 10.69], [-3.16, 7.68, 10.61], [4.59, 5.97, 10.98], [-2.26, 9.08, 11.13], [2.18, 5.14, 11.33], [-3.29, 10.23, 11.56], [6.03, 6.33, 11.55], [1.11, 1.92, 12.38], [5.98, 6.65, 13.12], [1.13, 2.18, 13.98], [4.11, 5.11, 14.13], [2.09, 3.44, 14.3], [5.05, 6.4, 14.41], [-2.78, 9.36, 14.53], [-5.64, 7.69, 14.7], [3.57, 3.78, 14.85], [5.98, 6.16, 15.71], [3.54, 4.04, 16.45], [6.01, 6.42, 17.3], [1.67, 2.51, 17.45], [-2.78, 7.68, 17.62], [2.61, 3.8, 17.74], [4.53, 6.76, 17.85], [-0.76, 11.92, 18.02], [1.13, 1.18, 18.17], [3.54, 3.55, 19.03], [1.11, 1.44, 19.77], [3.57, 3.85, 20.6], [6.54, 6.77, 21.05], [4.57, 5.08, 20.93], [-2.18, 8.14, 21.16], [2.1, 4.22, 21.13], [-3.21, 9.37, 21.35], [-1.3, 12.2, 21.6], [-5.98, 7.79, 22.23], [-1.48, 12.17, 23.23], [1.22, 1.2, 23.81], [4.15, 4.11, 24.98], [2.19, 2.46, 24.17], [5.04, 5.42, 24.61], [-2.74, 8.39, 24.92], [4.02, 6.68, 24.65], [-3.9, 9.52, 25.18], [-1.22, 12.5, 25.86], [-1.33, 5.48, 6.69], [6.24, 7.4, 8.66], [-3.07, 3.47, 7.49], [-0.11, 1.62, 7.96], [-2.14, 4.82, 7.8], [4.74, 7.83, 8.5], [1.65, 5.86, 8.59], [3.75, 9.11, 8.38], [-1.29, 4.31, 9.16], [3.54, 9.55, 9.94], [-1.28, 4.7, 10.69], [-0.72, 0.84, 10.61], [-0.29, 5.97, 10.98], [0.17, 2.24, 11.13], [-2.69, 5.14, 11.33], [-0.86, 3.39, 11.56], [1.16, 6.33, 11.55], [3.54, 8.76, 12.38], [1.11, 6.65, 13.12], [3.57, 9.02, 13.98], [-0.76, 5.11, 14.13], [-2.78, 3.44, 14.3], [0.17, 6.4, 14.41], [-0.35, 2.52, 14.53], [4.11, 7.69, 14.7], [-1.31, 3.78, 14.85], [1.11, 6.16, 15.71], [-1.33, 4.04, 16.45], [1.13, 6.42, 17.3], [4.11, 9.35, 17.45], [-0.35, 0.84, 17.62], [-2.26, 3.8, 17.74], [-0.35, 6.76, 17.85], [1.67, 5.08, 18.02], [3.57, 8.02, 18.17], [-1.33, 3.55, 19.03], [3.54, 8.28, 19.77], [-1.27, 3.83, 20.62], [1.63, 6.83, 20.75], [-0.35, 5.12, 20.91], [0.22, 1.21, 21.09], [-2.75, 4.14, 21.18], [-0.67, 2.52, 21.35], [1.13, 5.47, 21.46], [3.59, 7.76, 22.3], [1.14, 5.73, 23.04], [3.63, 8.05, 23.87], [-0.68, 4.14, 24.05], [4.59, 9.27, 24.26], [0.28, 5.41, 24.38], [-0.33, 1.51, 24.13], [-0.74, 6.67, 24.59], [-1.19, 2.76, 24.76], [1.28, 5.19, 25.59], [3.52, 9.2, 43.32], [2.16, 5.82, 43.71], [2.41, 7.47, 42.33], [-1.15, 7.58, 42.29], [0.63, 8.04, 41.12], [4.3, 6.95, 40.97], [0.58, 6.95, 39.08], [4.24, 8.03, 38.91], [6.01, 7.55, 37.75], [2.44, 7.55, 37.71], [2.9, 5.84, 36.48], [1.66, 9.26, 36.31], [1.66, 5.98, 34.49], [2.89, 9.4, 34.33], [2.43, 7.7, 33.09], [6.01, 7.68, 33.06], [4.23, 7.21, 31.87], [0.59, 8.31, 31.75], [4.34, 8.16, 29.7], [0.7, 7.22, 29.73], [-1.14, 7.63, 28.68], [2.38, 7.7, 28.32], [1.9, 9.53, 27.28], [2.34, 5.92, 26.89], [-0.14, 5.78, 43.32], [-1.5, 2.4, 43.71], [-1.25, 4.05, 42.33], [2.5, 11.0, 42.29], [-3.03, 4.62, 41.12], [0.64, 3.53, 40.97], [-3.07, 3.53, 39.08], [0.59, 4.61, 38.91], [2.35, 4.13, 37.75], [-1.21, 4.13, 37.71], [-0.76, 2.42, 36.48], [-1.99, 5.84, 36.31], [-2.0, 2.56, 34.49], [-0.76, 5.98, 34.33], [-1.23, 4.28, 33.09], [2.35, 4.26, 33.06], [0.59, 3.77, 31.92], [-3.09, 4.83, 31.73], [0.66, 4.85, 29.89], [-3.04, 3.65, 29.74], [2.52, 11.13, 28.64], [-1.2, 4.27, 28.62], [-1.5, 5.96, 27.37], [-0.61, 2.72, 26.99], [-0.14, 12.62, 43.32], [-1.5, 9.24, 43.71], [-1.25, 10.89, 42.33], [2.5, 4.16, 42.29], [4.29, 4.62, 41.12], [0.64, 10.37, 40.97], [-3.07, 10.37, 39.08], [0.59, 11.45, 38.91], [2.35, 10.97, 37.75], [-1.21, 10.97, 37.71], [-0.76, 9.26, 36.48], [5.32, 5.84, 36.31], [-2.0, 9.4, 34.49], [-0.76, 12.82, 34.33], [-1.23, 11.12, 33.09], [2.35, 11.1, 33.06], [0.57, 10.64, 31.9], [4.21, 4.88, 31.76], [0.65, 11.79, 29.89], [-3.05, 10.67, 29.7], [2.5, 4.23, 28.52], [-1.26, 11.22, 28.57], [5.37, 6.01, 27.32], [-0.47, 9.41, 27.42], [-3.8, 9.2, 43.32], [-5.15, 5.82, 43.71], [-4.9, 7.47, 42.33], [6.16, 7.58, 42.29], [0.63, 1.2, 41.12], [-3.01, 6.95, 40.97], [-6.73, 6.95, 39.08], [-3.07, 8.03, 38.91], [-1.3, 7.55, 37.75], [-4.87, 7.55, 37.71], [-4.41, 5.84, 36.48], [1.66, 2.42, 36.31], [-5.65, 5.98, 34.49], [-4.42, 9.4, 34.33], [-4.88, 7.7, 33.09], [-1.3, 7.68, 33.06], [-3.08, 7.19, 31.9], [0.58, 1.44, 31.71], [-3.02, 8.33, 29.89], [-6.6, 7.27, 29.6], [6.27, 7.69, 28.36], [-4.77, 7.71, 28.42], [2.06, 2.57, 27.16], [-3.82, 5.94, 27.28]], "relaxed_positions_A": [[1.11, 12.32, 6.69], [1.37, 7.4, 8.66], [-0.63, 10.31, 7.49], [2.32, 8.46, 7.96], [0.29, 11.66, 7.8], [-0.13, 7.83, 8.5], [-3.23, 5.86, 8.59], [-1.13, 9.11, 8.38], [1.14, 11.15, 9.16], [-1.34, 9.55, 9.94], [1.16, 11.54, 10.69], [1.71, 7.68, 10.61], [-5.16, 5.97, 10.98], [2.61, 9.08, 11.13], [-0.26, 11.98, 11.33], [1.58, 10.23, 11.56], [-3.71, 6.33, 11.55], [-1.33, 8.76, 12.38], [-3.77, 6.65, 13.12], [-1.31, 9.02, 13.98], [1.67, 11.96, 14.13], [-0.35, 10.28, 14.3], [-4.7, 6.4, 14.41], [2.09, 9.36, 14.53], [-0.76, 7.69, 14.7], [1.13, 10.62, 14.85], [-3.77, 6.16, 15.71], [1.11, 10.88, 16.45], [-3.74, 6.42, 17.3], [-0.76, 9.35, 17.45], [2.09, 7.68, 17.62], [0.17, 10.64, 17.74], [-5.22, 6.76, 17.85], [-3.2, 5.08, 18.02], [-1.31, 8.02, 18.17], [1.11, 10.39, 19.03], [-1.33, 8.28, 19.77], [1.19, 10.7, 20.61], [-3.04, 6.76, 20.95], [-5.14, 5.13, 20.82], [2.62, 8.06, 21.05], [-0.27, 11.02, 21.21], [1.75, 9.39, 21.37], [-3.7, 5.4, 21.51], [-1.34, 8.15, 22.55], [-3.87, 5.54, 23.09], [-1.29, 8.09, 24.18], [1.47, 11.0, 24.24], [-0.29, 9.22, 24.88], [-4.73, 5.37, 24.44], [2.14, 8.37, 24.36], [-5.59, 6.75, 24.65], [1.3, 9.59, 24.98], [-3.84, 5.0, 25.66], [3.54, 5.48, 6.69], [-3.5, 7.4, 8.66], [1.81, 3.47, 7.49], [-2.55, 8.46, 7.96], [2.73, 4.82, 7.8], [-5.01, 7.83, 8.5], [-0.79, 12.7, 8.59], [1.31, 2.27, 8.38], [3.58, 4.31, 9.16], [1.1, 2.71, 9.94], [3.59, 4.7, 10.69], [-3.16, 7.68, 10.61], [4.59, 5.97, 10.98], [-2.26, 9.08, 11.13], [2.18, 5.14, 11.33], [-3.29, 10.23, 11.56], [6.03, 6.33, 11.55], [1.11, 1.92, 12.38], [5.98, 6.65, 13.12], [1.13, 2.18, 13.98], [4.11, 5.11, 14.13], [2.09, 3.44, 14.3], [5.05, 6.4, 14.41], [-2.78, 9.36, 14.53], [-5.64, 7.69, 14.7], [3.57, 3.78, 14.85], [5.98, 6.16, 15.71], [3.54, 4.04, 16.45], [6.01, 6.42, 17.3], [1.67, 2.51, 17.45], [-2.78, 7.68, 17.62], [2.61, 3.8, 17.74], [4.53, 6.76, 17.85], [-0.76, 11.92, 18.02], [1.13, 1.18, 18.17], [3.54, 3.55, 19.03], [1.11, 1.44, 19.77], [3.57, 3.84, 20.61], [6.55, 6.76, 21.03], [4.57, 5.07, 20.94], [-2.2, 8.12, 21.15], [2.09, 4.21, 21.12], [-3.22, 9.35, 21.33], [-1.3, 12.2, 21.61], [-5.97, 7.78, 22.24], [-1.45, 12.17, 23.24], [1.24, 1.2, 23.82], [4.17, 4.1, 24.96], [2.23, 2.45, 24.14], [5.06, 5.42, 24.62], [-2.73, 8.38, 24.91], [4.06, 6.68, 24.64], [-3.87, 9.52, 25.19], [-1.21, 12.48, 25.89], [-1.33, 5.48, 6.69], [6.24, 7.4, 8.66], [-3.07, 3.47, 7.49], [-0.11, 1.62, 7.96], [-2.14, 4.82, 7.8], [4.74, 7.83, 8.5], [1.65, 5.86, 8.59], [3.75, 9.11, 8.38], [-1.29, 4.31, 9.16], [3.54, 9.55, 9.94], [-1.28, 4.7, 10.69], [-0.72, 0.84, 10.61], [-0.29, 5.97, 10.98], [0.17, 2.24, 11.13], [-2.69, 5.14, 11.33], [-0.86, 3.39, 11.56], [1.16, 6.33, 11.55], [3.54, 8.76, 12.38], [1.11, 6.65, 13.12], [3.57, 9.02, 13.98], [-0.76, 5.11, 14.13], [-2.78, 3.44, 14.3], [0.17, 6.4, 14.41], [-0.35, 2.52, 14.53], [4.11, 7.69, 14.7], [-1.31, 3.78, 14.85], [1.11, 6.16, 15.71], [-1.33, 4.04, 16.45], [1.13, 6.42, 17.3], [4.11, 9.35, 17.45], [-0.35, 0.84, 17.62], [-2.26, 3.8, 17.74], [-0.35, 6.76, 17.85], [1.67, 5.08, 18.02], [3.57, 8.02, 18.17], [-1.33, 3.55, 19.03], [3.54, 8.28, 19.77], [-1.27, 3.82, 20.62], [1.64, 6.81, 20.72], [-0.35, 5.12, 20.9], [0.23, 1.2, 21.1], [-2.76, 4.13, 21.17], [-0.68, 2.51, 21.35], [1.13, 5.47, 21.45], [3.6, 7.75, 22.29], [1.14, 5.75, 23.02], [3.65, 8.05, 23.87], [-0.65, 4.13, 24.03], [4.62, 9.28, 24.23], [0.3, 5.41, 24.37], [-0.29, 1.51, 24.15], [-0.72, 6.67, 24.59], [-1.17, 2.77, 24.78], [1.33, 5.18, 25.56], [3.48, 9.21, 43.38], [2.12, 5.83, 43.77], [2.37, 7.48, 42.39], [-1.19, 7.59, 42.35], [0.59, 8.05, 41.18], [4.26, 6.96, 41.03], [0.55, 6.96, 39.14], [4.2, 8.04, 38.97], [5.97, 7.56, 37.81], [2.4, 7.56, 37.77], [2.86, 5.84, 36.54], [1.62, 9.27, 36.37], [1.62, 5.99, 34.55], [2.85, 9.41, 34.39], [2.39, 7.71, 33.15], [5.97, 7.69, 33.12], [4.19, 7.23, 31.92], [0.56, 8.33, 31.81], [4.3, 8.16, 29.73], [0.72, 7.26, 29.76], [-1.16, 7.61, 28.75], [2.36, 7.73, 28.31], [1.8, 9.57, 27.28], [2.33, 5.94, 26.89], [-0.18, 5.79, 43.38], [-1.54, 2.41, 43.77], [-1.29, 4.06, 42.39], [2.47, 11.01, 42.35], [-3.06, 4.63, 41.18], [0.6, 3.54, 41.03], [-3.11, 3.54, 39.14], [0.55, 4.62, 38.97], [2.31, 4.14, 37.81], [-1.25, 4.14, 37.77], [-0.79, 2.42, 36.54], [-2.03, 5.85, 36.37], [-2.04, 2.57, 34.55], [-0.8, 5.99, 34.39], [-1.26, 4.29, 33.15], [2.31, 4.27, 33.12], [0.55, 3.8, 31.97], [-3.13, 4.85, 31.79], [0.66, 4.87, 29.93], [-3.06, 3.67, 29.78], [2.52, 11.16, 28.64], [-1.22, 4.27, 28.68], [-1.43, 5.96, 27.39], [-0.67, 2.73, 27.03], [-0.18, 12.63, 43.38], [-1.54, 9.25, 43.77], [-1.29, 10.9, 42.39], [2.47, 4.17, 42.35], [4.25, 4.63, 41.18], [0.6, 10.38, 41.03], [-3.11, 10.38, 39.14], [0.55, 11.46, 38.97], [2.31, 10.98, 37.81], [-1.25, 10.98, 37.77], [-0.79, 9.26, 36.54], [5.28, 5.85, 36.37], [-2.04, 9.41, 34.55], [-0.8, 12.83, 34.39], [-1.26, 11.13, 33.15], [2.31, 11.11, 33.12], [0.54, 10.67, 31.95], [4.17, 4.9, 31.82], [0.64, 11.81, 29.93], [-3.11, 10.69, 29.76], [2.47, 4.25, 28.53], [-1.31, 11.25, 28.64], [5.35, 6.0, 27.32], [-0.51, 9.43, 27.56], [-3.83, 9.21, 43.38], [-5.19, 5.83, 43.77], [-4.94, 7.48, 42.39], [6.12, 7.59, 42.35], [0.59, 1.21, 41.18], [-3.05, 6.96, 41.03], [-6.77, 6.96, 39.14], [-3.11, 8.04, 38.97], [-1.34, 7.56, 37.81], [-4.91, 7.56, 37.77], [-4.45, 5.84, 36.54], [1.62, 2.43, 36.37], [-5.69, 5.99, 34.55], [-4.46, 9.41, 34.39], [-4.92, 7.71, 33.15], [-1.34, 7.69, 33.12], [-3.13, 7.21, 31.96], [0.54, 1.45, 31.75], [-3.06, 8.33, 29.93], [-6.61, 7.31, 29.6], [6.23, 7.7, 28.37], [-4.77, 7.7, 28.4], [2.07, 2.59, 27.16], [-3.76, 5.94, 27.27]], "largest_force_eV_per_A": 0.036}, "notes_on_the_results": {"warnings": ["The slab of SiO₂ carries a field, by which its levels are put 0.55 eV higher at the interface than in its middle. The values are less sure for that.", "Alone, the slab of SiO₂ has states deep in its gap, as a face that isn't fully reconstructed does. Its bare levels, the dipole and the work may therefore be far from a real surface's, and so may the line-up where the crystals hardly bond.", "Alone, the slab of SiO₂ has rearranged, moving an atom of O by 1.9 Å. Its bare levels are that slab's, and the work is measured against it.", "The comparison with measurements had each search's own bare slabs and joined cell, so it doesn't test a work that is found this way."]}, "run_times": ["structure search with the learned potential PET-MAD and D3 (258 atoms): 913 s on 16 vCPUs (AMD EPYC).", "r²SCAN+rVV10 potentials and edges of a bulk crystal in our DFT code, 2 runs (9 to 24 atoms): 7 to 8 s each on 16 vCPUs (AMD EPYC).", "HSE06 band edges of a bulk crystal in our DFT code (9 atoms): 16 s on 16 vCPUs (AMD EPYC).", "HSE06 band edges of a bulk crystal in our DFT code (24 atoms): 18 s on 60 vCPUs (AMD EPYC).", "r²SCAN+rVV10 relaxation of a slab in our DFT code, 3 runs (96 to 258 atoms): 80 to 851 s each on 16 vCPUs (AMD EPYC).", "r²SCAN+rVV10 single point of a slab in our DFT code, 3 runs (96 to 258 atoms): 22 to 166 s each on 16 vCPUs (AMD EPYC).", "r²SCAN+rVV10 single point of the table's slab in our DFT code (162 atoms): 33 s on 16 vCPUs (Intel Xeon).", "r²SCAN+rVV10 single point of a slab in our DFT code, 2 runs (258 atoms): 111 to 395 s each on 16 vCPUs (AMD EPYC, Intel Xeon).", "r²SCAN+rVV10 single point of a slab in our DFT code, 2 runs (96 to 162 atoms): 37 to 59 s each on 8 vCPUs (AMD EPYC).", "potentials and band edges of a bulk crystal in our DFT code, in r²SCAN+rVV10, 2 runs (9 to 24 atoms): 6 to 24 s each on 16 vCPUs (Intel Xeon).", "search of a film's placings with the learned potential PET-MAD and D3 (258 atoms): 195 s on 16 vCPUs (AMD EPYC).", "r²SCAN+rVV10 relaxation of a slab in our DFT code (258 atoms): 184 s on 32 vCPUs (Intel Xeon).", "HSE06 band edges of SiO₂, at listed points and over the zone, in our DFT code (9 atoms): 8 s on 16 vCPUs (AMD EPYC).", "HSE06 band edges of ZnP₂, at listed points and over the zone, in our DFT code (24 atoms): 26 s on 16 vCPUs (AMD EPYC)."]}